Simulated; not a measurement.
{"series": "Single impacts of Ar on Mo(110), with half a layer of O in threefold hollows (2×1), along the normal, aimed at a point 0.1 Å from the middle of the widest gap between the top atoms", "what_changes": "the impact's energy", "about": "These values are gathered from the members' own records, and the series may have further members that aren't given here. A pair of members is compared in the methods that have both. The methods disagree on it if two put it in opposite orders, each by more than any stated margin, and it's otherwise too close to tell if one is within that margin. Signs are counted likewise. A percentage is null where the mean size is within the margin. Agreement between methods doesn't show that they're right.", "quantities": [{"quantity": "the share of its energy that the projectile takes away, in %", "methods_and_checks": ["Each value is from one trajectory of a neutral atom into a slab at rest, by Born–Oppenheimer dynamics in VASP in the functional that is named. It hasn't been checked against measurements. The periodic cells are small, which can change what leaves and the damage. Such cells were tested against much larger ones with Ar, on a learned potential. Where either cell lost an atom off its top, both lost as many in about 70%. The counts of broken bonds differed by 28% of their mean. Bonds are judged by distance."], "members": [{"member": "15 eV", "note": "In r²SCAN: The Ar is reflected, and keeps 3.43 eV (22.9% of its energy). Nothing else leaves within 201 fs. No bond is left broken or new.", "r²SCAN": 22.9}, {"member": "25 eV", "note": "In r²SCAN: The Ar is reflected, and keeps 2.63 eV (10.5% of its energy). Nothing else leaves within 371 fs. No bond is left broken or new.", "r²SCAN": 10.5}, {"member": "35 eV", "note": "In r²SCAN: The Ar is reflected, and keeps 4.68 eV (13.4% of its energy). Nothing else leaves within 383 fs. No bond is left broken or new.", "r²SCAN": 13.4}, {"member": "50 eV", "note": "In r²SCAN: The Ar is reflected, and keeps 7.25 eV (14.5% of its energy). Nothing else leaves within 420 fs. No bond is left broken or new.", "r²SCAN": 14.5}]}, {"quantity": "the projectile's greatest depth beneath the host's highest atom, in Å", "methods_and_checks": ["Each value is from one trajectory of a neutral atom into a slab at rest, by Born–Oppenheimer dynamics in VASP in the functional that is named. It hasn't been checked against measurements."], "members": [{"member": "15 eV", "r²SCAN": -0.72}, {"member": "25 eV", "r²SCAN": -0.12}, {"member": "35 eV", "r²SCAN": 0.66}, {"member": "50 eV", "r²SCAN": 0.98}]}, {"quantity": "the greatest kinetic energy of any of the slab's atoms, in eV", "methods_and_checks": ["Each value is from one trajectory of a neutral atom into a slab at rest, by Born–Oppenheimer dynamics in VASP in the functional that is named. It hasn't been checked against measurements."], "members": [{"member": "15 eV", "r²SCAN": 2.5}, {"member": "25 eV", "r²SCAN": 4.79}, {"member": "35 eV", "r²SCAN": 5.69}, {"member": "50 eV", "r²SCAN": 18.74}]}, {"quantity": "the potential energy at the step with the greatest force on the projectile, in eV", "methods_and_checks": ["Single points in VASP on structures from one r²SCAN trajectory for each member, counted from the slab at rest and the projectile far away. All the methods share those structures, and what an impact leaves is partly chance, so their agreement doesn't make a jump between members a trend. No such energy has been checked against a measurement."], "members": [{"member": "15 eV", "r²SCAN": 10.41, "r²SCAN+rVV10": 10.17, "PBEsol": 9.43, "RPBE": 11.15}, {"member": "25 eV", "r²SCAN": 14.06, "r²SCAN+rVV10": 13.83, "PBEsol": 12.9, "RPBE": 14.8}, {"member": "35 eV", "r²SCAN": 18.69, "r²SCAN+rVV10": 18.44, "PBEsol": 17.03, "RPBE": 19.59}, {"member": "50 eV", "r²SCAN": 29.67, "r²SCAN+rVV10": 29.42, "PBEsol": 27.93, "RPBE": 30.53}], "agreement": {"margin": 0.2, "all methods": {"on_each_member's_sign": {"agree": 4, "disagree": 0}, "on_each_pair's_order": {"agree": 6, "disagree": 0}}, "r²SCAN+rVV10 against r²SCAN": {"on_each_member's_sign": {"agree": 4, "disagree": 0}, "on_each_pair's_order": {"agree": 6, "disagree": 0}, "mean_difference": -0.243, "mean_absolute_difference_as_percent_of_the_mean_size": 1.3, "mean_absolute_difference_in_changes_between_members_as_percent_of_their_mean_size": 0.1}, "PBEsol against r²SCAN": {"on_each_member's_sign": {"agree": 4, "disagree": 0}, "on_each_pair's_order": {"agree": 6, "disagree": 0}, "mean_difference": -1.39, "mean_absolute_difference_as_percent_of_the_mean_size": 7.6, "mean_absolute_difference_in_changes_between_members_as_percent_of_their_mean_size": 4.5}, "RPBE against r²SCAN": {"on_each_member's_sign": {"agree": 4, "disagree": 0}, "on_each_pair's_order": {"agree": 6, "disagree": 0}, "mean_difference": 0.81, "mean_absolute_difference_as_percent_of_the_mean_size": 4.4, "mean_absolute_difference_in_changes_between_members_as_percent_of_their_mean_size": 1.0}}}]}